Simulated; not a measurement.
{"formula": "VMn4Co10Ge5", "space_group": "R-3m", "property": "Bader charges", "method": {"name": "r²SCAN, with Bader's analysis of the density", "program": "our DFT code", "known_error": "In our tests on over 100 crystals, our DFT code's and VASP's mean charges of an element differed by 0.01 e in the median, and by about 0.3 e at most, in perchlorates, where our DFT code's match a calculation with all the electrons."}, "notes": ["Sites are numbered by element in the order of the structure's list, and are given only where an element's atoms differ by 0.05 e or more.", "A Bader charge is not an oxidation state: in a salt it's usually smaller, and in an alloy it also counts how the atoms share the space.", "Our own script averages the atoms' charges, and gives any maximum of the density on a bond between two like atoms of a non-metal or metalloid to those atoms.", "Electrons between the atoms, as in an electride, count as an atom's unless the density has a maximum there.", "The remaining notes are on the crystal's structure and ground state.", "r²SCAN can give a metal moments that are too large, or that the real one lacks, and can choose the wrong order."], "values": {"mean_charges_e": {"V": 1.06, "Mn": 0.6, "Co": -0.29, "Ge": -0.12}, "charges_of_unlike_sites_e": {"Co1": -0.31, "Co2": -0.26, "Co3": -0.25, "Co4": -0.36, "Co5": -0.26, "Ge1": -0.08, "Ge2": -0.09, "Ge3": -0.17}, "mean_basin_volumes_Å3": {"V": 9.2, "Mn": 10.0, "Co": 11.5, "Ge": 13.4}}, "structure": {"cell": {"a": 4.031, "c": 49.3}, "sites": [["V", "3a", 0, 0, 0], ["Mn", "6c", 0, 0, 0.1999], ["Mn", "6c", 0, 0, 0.4002], ["Co", "6c", 0, 0, 0.0491], ["Co", "6c", 0, 0, 0.15], ["Co", "6c", 0, 0, 0.2501], ["Co", "6c", 0, 0, 0.3492], ["Co", "6c", 0, 0, 0.4499], ["Ge", "3b", 0, 0, 0.5], ["Ge", "6c", 0, 0, 0.1004], ["Ge", "6c", 0, 0, 0.2993]], "relaxed_in": "r²SCAN", "starting_structure": "a guess, made by putting other elements into another crystal's structure, and relaxing or resizing it with learned potentials"}, "ground_state": {"method": "r²SCAN", "program": "our DFT code", "energy_above_hull_meV_per_atom": 0, "magnetic_order": "ferromagnetic"}, "run_times": {"this_property": ["Our DFT code, r²SCAN single point with Bader charges (20 atoms, 1,250 k-points, spin-polarised): 3.4 min on 16 vCPUs (Intel Xeon)."]}}